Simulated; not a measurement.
{"material": "F-43m InAs(110) on Pnma SrGd₂O₄(001)", "family": "junctions of semiconductors and insulators", "design": {"substrate": "SrGd2O4", "film": "InAs", "fit": 1}, "method": "One abrupt interface between two stoichiometric slabs in vacuum, at 0 K, with the film strained to the substrate. Indices are on the axes of each space group's standard setting. Each crystal was relaxed beforehand in r²SCAN+rVV10 in VASP. The learned potential PET-MAD ranked its faces and endings, and with D3 chose the arrangement, and but for magnetic metals and some other magnets set the film's thinning and inner displacements and each slab's far face, which DFT holds as they are. r²SCAN+rVV10 in our DFT code (PAW, 480 eV, dipole correction) relaxed up to 6 Å on each side of the interface, and the same atoms of each slab alone, for up to three pairs of endings. The values are those of the pair with the highest work of separation less the cost of its two cuts, which is the potential's less what the bare slabs gain in DFT. Band edges are those of the unstrained bulk crystals in HSE06, plus any spin–orbit shift from r²SCAN in VASP, lined up by the atoms' potentials in each slab's middle, and followed to the interface along any field there.", "check_against_measurements": {"summary": "The valence offsets were compared with published measurements on 103 pairs, whatever face was measured, and the conduction offsets on 40, many of them derived from measured gaps. They were 0.91 and 0.93 eV off (root mean square). Half of the valence offsets were within 0.38 eV, but 19 missed by over 1 eV, and the worst by 3.9 eV. Sorted afterwards, those with a face that is said to be made neutral by a partly filled plane, or with a warning of a field, did no better than predicting no change, and those with a gap of over 6 eV were about 1.2 eV off. The work and the dipole are unchecked. About a fifth of the library was added after this comparison: most of its magnets, ordered alloys and semimetals, every crystal of over 24 atoms, and those with Pr, Nd or a noble gas.", "properties": {"valence offset": {"bar": "missed, with a mean error in a change of 0.92 eV, against a bar of 0.35 and 1.76 for predicting no change", "least_change_taken_as_resolved": "0.95 eV"}, "conduction offset": {"bar": "missed, with a mean error in a change of 0.70 eV, against a bar of 0.35 and 1.42 for predicting no change", "least_change_taken_as_resolved": "0.95 eV"}}}, "known_limit": "Where our DFT code holds a lanthanide's 4f shell in the core, it uses pslibrary's PAW files with an added f projector. That projector was set by agreement with VASP, so a repeat in VASP isn't wholly independent. Our DFT code often warns that a k-mesh, which is shifted off Γ, lacks the crystal's symmetry. For 107 bulk crystals with that warning, the HSE06 gaps were within 0.1 eV of VASP's. Its effect on the slabs is untested.", "warnings": ["The 4f electrons of Gd are held in the core, as for a trivalent atom, by pslibrary's PAW files with an added f projector that was set by agreement with VASP.", "Only those faces of SrGd₂O₄ that have small cells were tried, so it may have one of lower energy.", "Nothing tests how far the two crystals would react in time, or whether this interface could be grown. Other faces, endings or oxygen contents can give very different values."], "caution": "Some of these results are doubtful; see the notes after them.", "substrate": {"formula": "SrGd2O4", "space_group": "Pnma", "lattice_lengths_A": [10.054, 3.45, 11.98], "face": "(001)", "cells_in_the_ending": 1, "outer_planes_before_relaxing": "O, O at 0.4 Å, Sr at 0.8 Å, Gd₂ at 1.3 Å", "on_the_relaxed_bare_face": "each element's outermost atom lies at a depth of 0.0 Å for O, 0.8 Å for Sr and 0.9 Å for Gd", "hse06_gap_eV": 5.09, "r2scan_rvv10_gap_without_spin_orbit_coupling_eV": 4.07, "spin_orbit_coupling_included": true, "bare_ionisation_energy_eV": 6.23, "bare_electron_affinity_eV": 1.14}, "film": {"formula": "InAs", "space_group": "F-43m", "lattice_lengths_A": [6.088, 6.088, 6.088], "face": "(110)", "cells_in_the_ending": 1, "outer_planes_before_relaxing": "InAs, InAs at 2.2 Å", "on_the_relaxed_bare_face": "each element's outermost atom lies at a depth of 0.0 Å for As and 0.7 Å for In", "note": "The lattice lengths are the unstrained crystal's, and the bare levels the strained film's.", "hse06_gap_eV": 0.29, "r2scan_rvv10_gap_without_spin_orbit_coupling_eV": 0.12, "spin_orbit_coupling_included": true, "bare_ionisation_energy_eV": 5.13, "bare_electron_affinity_eV": 4.84}, "fit": "4 cells of InAs(110) on 3 of SrGd₂O₄(001), with [1-11] along [010], in 104.1 Å² and 256 atoms; the film is strained by +1.1% and −1.8% in the plane and +0.2% along its normal", "values": {"valence_offset_eV": 2.32, "conduction_offset_eV": -2.48, "work_of_separation_J_per_m2": 0.66, "shortest_distance_across_A": 1.88, "interface_dipole_eV": 1.22, "alignment": "straddling (type I), with the lower conduction edge in InAs and the higher valence edge in InAs"}, "standard_errors": {}, "definitions": {"valence_offset_eV": "The film's valence edge less the substrate's.", "conduction_offset_eV": "The film's conduction edge less the substrate's.", "work_of_separation_J_per_m2": "The energy to part the interface into two relaxed slabs, with the film still strained.", "shortest_distance_across_A": "The shortest distance between an atom of the substrate and one of the film.", "interface_dipole_eV": "How far joining raises the film's levels against the substrate's, from where a common vacuum level puts them."}, "search": ["the learned potential PET-MAD, with D3's dispersion, relaxed 32 placings, and has a work of separation of 0.77 J/m² for this one", "SrGd₂O₄ ends, before relaxing and in one cell of its face, in O, O at 0.4 Å, Sr at 0.8 Å, Gd₂ at 1.3 Å", "InAs ends, before relaxing and in one cell of its face, in InAs, InAs at 2.2 Å", "the potential has no spin, and was given Y in place of Gd"], "other_endings": [], "bonding": "shortest distance across 1.88 Å (As–O, the film's atom first); contacts within 1.17 times their covalent radii and 0.7 Å of both atoms' shortest: As–O 1.0 per nm² at 1.88 Å, In–O 1.9 per nm² at 2.16–2.20 Å, As–Sr 1.0 per nm² at 3.02 Å, As–Gd 2.9 per nm² at 3.06–3.55 Å, In–Sr 1.0 per nm² at 3.22 Å, In–Gd 1.9 per nm² at 3.38–3.77 Å", "structure": {"cell_A": [[-10.351, 0.0, 0.0], [-3.45, -10.054, 0.0], [0.0, 0.0, 60.48]], "symbols": "O O Sr Gd Gd O O O O Gd Gd Sr O O O O Sr Gd Gd O O O O Gd Gd Sr O O O O Sr Gd Gd O O O O Gd Gd Sr O O O O Sr Gd Gd O O O O Gd Gd Sr O O O O Sr Gd Gd O O O O Gd Gd Sr O O O O Sr Gd Gd O O O O Gd Gd Sr O O O O Sr Gd Gd O O O O Gd Gd Sr O O O O Sr Gd Gd O O O O Gd Gd Sr O O O O Sr Gd Gd O O O O Gd Gd Sr O O O O Sr Gd Gd O O O O Gd Gd Sr O O O O Sr Gd Gd O O O O Gd Gd Sr O O O O Sr Gd Gd O O O O Gd Gd Sr O O In As In As In As In As In As In As In As In As In As In As In As In As In As In As In As In As In As In As In As In As In As In As In As In As In As In As In As In As In As In As In As In As In As In As In As In As In As In As In As In As In As In As In As In As", "substrate_atoms": 168, "positions_from_the_learned_potential_A": [[-9.49, -4.76, 7.07], [-7.76, -7.88, 7.69], [-9.49, -2.56, 7.83], [-7.76, -5.68, 7.99], [-9.49, -9.07, 8.19], [-7.76, -0.7, 8.29], [-7.76, -3.58, 9.31], [-9.49, -6.24, 9.68], [-9.49, -9.35, 10.33], [-7.76, -0.83, 10.71], [-9.49, -4.28, 10.76], [-7.76, -7.46, 11.09], [-9.49, -2.1, 11.52], [-7.76, -4.92, 11.96], [-7.76, -9.95, 12.75], [-9.49, -7.18, 13.2], [-7.76, -2.51, 13.56], [-9.49, -9.31, 14.0], [-7.76, -5.86, 14.02], [-9.49, -4.3, 14.4], [-9.49, -1.31, 15.13], [-7.76, -8.74, 15.57], [-7.76, -5.76, 16.3], [-9.49, -4.19, 16.68], [-7.76, -0.75, 16.7], [-9.49, -7.54, 17.14], [-7.76, -2.87, 17.5], [-9.49, -0.11, 17.95], [-9.49, -5.13, 18.74], [-7.76, -7.9, 19.19], [-9.49, -2.51, 19.55], [-7.76, -5.77, 19.99], [-9.49, -9.22, 20.01], [-7.76, -0.73, 20.39], [-7.76, -3.72, 21.12], [-9.49, -6.34, 21.56], [-9.49, -9.33, 22.29], [-7.76, -0.83, 22.67], [-9.49, -4.28, 22.69], [-7.76, -7.54, 23.13], [-9.49, -2.15, 23.49], [-7.76, -4.92, 23.94], [-7.75, -9.92, 24.67], [-9.49, -7.16, 25.18], [-7.77, -2.52, 25.59], [-9.49, -9.32, 25.87], [-7.77, -5.87, 25.95], [-9.49, -4.32, 26.35], [-9.52, -1.14, 27.05], [-7.77, -8.78, 27.45], [-7.78, -5.87, 28.26], [-9.5, -4.27, 28.53], [-7.74, -0.79, 28.59], [-9.46, -7.71, 28.88], [-7.82, -2.93, 28.7], [-12.96, -9.94, 29.87], [-6.04, -4.76, 7.07], [-4.31, -7.88, 7.69], [-6.04, -2.56, 7.83], [-4.31, -5.68, 7.99], [-6.04, -9.07, 8.19], [-4.31, -0.7, 8.29], [-4.31, -3.58, 9.31], [-6.04, -6.24, 9.68], [-6.04, -9.35, 10.33], [-4.31, -0.83, 10.71], [-6.04, -4.28, 10.76], [-4.31, -7.46, 11.09], [-6.04, -2.1, 11.52], [-4.31, -4.92, 11.96], [-4.31, -9.95, 12.75], [-6.04, -7.18, 13.2], [-4.31, -2.51, 13.56], [-6.04, -9.31, 14.0], [-4.31, -5.86, 14.02], [-6.04, -4.3, 14.4], [-6.04, -1.31, 15.13], [-4.31, -8.74, 15.57], [-4.31, -5.76, 16.3], [-6.04, -4.19, 16.68], [-4.31, -0.75, 16.7], [-6.04, -7.54, 17.14], [-4.31, -2.87, 17.5], [-6.04, -0.11, 17.95], [-6.04, -5.13, 18.74], [-4.31, -7.9, 19.19], [-6.04, -2.51, 19.55], [-4.31, -5.77, 19.99], [-6.04, -9.22, 20.01], [-4.31, -0.73, 20.39], [-4.31, -3.72, 21.12], [-6.04, -6.34, 21.56], [-6.04, -9.33, 22.29], [-4.31, -0.83, 22.67], [-6.04, -4.28, 22.69], [-4.31, -7.54, 23.13], [-6.04, -2.15, 23.49], [-4.31, -4.92, 23.94], [-4.31, -9.9, 24.66], [-6.04, -7.15, 25.18], [-4.31, -2.52, 25.66], [-6.03, -9.29, 25.89], [-4.31, -5.85, 25.97], [-6.07, -4.34, 26.31], [-6.08, -1.17, 27.02], [-4.3, -8.72, 27.41], [-4.35, -5.81, 28.25], [-6.06, -4.16, 28.49], [-4.27, -0.75, 28.58], [-6.0, -7.51, 28.93], [-4.32, -2.91, 28.46], [-6.01, -0.37, 29.92], [-2.59, -4.76, 7.07], [-11.21, -7.88, 7.69], [-2.59, -2.56, 7.83], [-11.21, -5.68, 7.99], [-12.94, -9.07, 8.19], [-0.86, -0.7, 8.29], [-11.21, -3.58, 9.31], [-2.59, -6.24, 9.68], [-12.94, -9.35, 10.33], [-0.86, -0.83, 10.71], [-2.59, -4.28, 10.76], [-11.21, -7.46, 11.09], [-2.59, -2.1, 11.52], [-11.21, -4.92, 11.96], [-11.21, -9.95, 12.75], [-2.59, -7.18, 13.2], [-0.86, -2.51, 13.56], [-12.94, -9.31, 14.0], [-11.21, -5.86, 14.02], [-2.59, -4.3, 14.4], [-2.59, -1.31, 15.13], [-11.21, -8.74, 15.57], [-11.21, -5.76, 16.3], [-2.59, -4.19, 16.68], [-0.86, -0.75, 16.7], [-12.94, -7.54, 17.14], [-11.21, -2.87, 17.5], [-2.59, -0.11, 17.95], [-2.59, -5.13, 18.74], [-11.21, -7.9, 19.19], [-2.59, -2.51, 19.55], [-11.21, -5.77, 19.99], [-12.94, -9.22, 20.01], [-0.86, -0.73, 20.39], [-11.21, -3.72, 21.12], [-2.59, -6.34, 21.56], [-12.94, -9.33, 22.29], [-0.86, -0.83, 22.67], [-2.59, -4.28, 22.69], [-11.21, -7.54, 23.13], [-2.59, -2.15, 23.49], [-11.21, -4.92, 23.94], [-11.22, -9.91, 24.66], [-2.58, -7.16, 25.21], [-0.87, -2.52, 25.59], [-12.94, -9.32, 25.87], [-11.22, -5.85, 25.96], [-2.57, -4.34, 26.38], [-2.52, -1.17, 27.02], [-11.19, -8.8, 27.48], [-11.18, -5.86, 28.23], [-2.59, -4.17, 28.61], [-0.88, -0.76, 28.55], [-12.91, -7.59, 28.78], [-11.18, -2.93, 28.8], [-6.03, -9.75, 29.66], [-5.49, -2.08, 52.68], [-6.46, -4.38, 53.41], [-5.74, -5.47, 51.1], [-3.12, -5.47, 50.97], [-5.74, -1.74, 48.82], [-6.56, -4.25, 48.88], [-5.74, -5.49, 46.7], [-3.13, -5.48, 46.7], [-5.74, -9.26, 44.54], [-6.58, -4.22, 44.54], [-5.74, -5.49, 42.38], [-6.58, -7.99, 42.38], [-5.74, -1.72, 40.23], [-6.58, -4.22, 40.23], [-5.74, -5.49, 38.07], [-3.13, -5.48, 38.07], [-5.77, -1.73, 35.91], [-6.58, -4.26, 35.87], [-5.69, -5.5, 33.7], [-3.12, -5.56, 33.99], [-5.63, -1.68, 31.65], [-6.48, -4.26, 31.48], [-8.94, -4.59, 52.68], [-9.91, -6.9, 53.41], [-9.19, -7.99, 51.1], [-6.58, -7.98, 50.97], [-9.19, -4.25, 48.82], [-10.01, -6.76, 48.88], [-9.2, -8.0, 46.7], [-6.58, -7.99, 46.7], [-5.74, -1.72, 44.54], [-10.03, -6.74, 44.54], [-9.2, -8.0, 42.38], [-6.58, -0.45, 42.38], [-9.2, -4.23, 40.23], [-10.03, -6.74, 40.23], [-9.2, -8.0, 38.07], [-6.58, -7.99, 38.07], [-9.19, -4.22, 35.95], [-9.97, -6.74, 35.9], [-9.18, -7.94, 33.68], [-6.55, -8.06, 33.57], [-8.95, -4.43, 32.21], [-10.14, -6.62, 31.62], [-12.39, -7.1, 52.68], [-13.36, -9.41, 53.41], [-9.19, -0.45, 51.1], [-6.58, -0.44, 50.97], [-12.64, -6.76, 48.82], [-13.46, -9.28, 48.88], [-9.2, -0.46, 46.7], [-6.58, -0.45, 46.7], [-9.2, -4.23, 44.54], [-13.48, -9.25, 44.54], [-9.2, -0.46, 42.38], [-10.03, -2.97, 42.38], [-12.65, -6.74, 40.23], [-13.48, -9.25, 40.23], [-9.2, -0.46, 38.07], [-6.58, -0.45, 38.07], [-12.57, -6.85, 36.03], [-13.48, -9.29, 35.87], [-9.13, -0.4, 33.68], [-6.53, -0.41, 33.74], [-2.43, -5.93, 31.51], [-13.43, -9.12, 31.49], [-5.49, -9.62, 52.68], [-3.01, -1.87, 53.41], [-2.29, -2.96, 51.1], [-10.03, -2.95, 50.97], [-5.74, -9.28, 48.82], [-3.11, -1.74, 48.88], [-2.29, -2.97, 46.7], [-10.03, -2.97, 46.7], [-12.65, -6.74, 44.54], [-3.13, -1.71, 44.54], [-2.29, -2.97, 42.38], [-3.13, -5.48, 42.38], [-5.74, -9.26, 40.23], [-3.13, -1.71, 40.23], [-2.29, -2.97, 38.07], [-10.03, -2.97, 38.07], [-5.77, -9.19, 35.86], [-3.16, -1.64, 35.97], [-2.42, -3.04, 33.92], [-10.11, -2.85, 33.87], [-5.64, -9.87, 31.79], [-3.04, -2.25, 31.53]], "relaxed_positions_A": [[-9.49, -4.76, 7.07], [-7.76, -7.88, 7.69], [-9.49, -2.56, 7.83], [-7.76, -5.68, 7.99], [-9.49, -9.07, 8.19], [-7.76, -0.7, 8.29], [-7.76, -3.58, 9.31], [-9.49, -6.24, 9.68], [-9.49, -9.35, 10.33], [-7.76, -0.83, 10.71], [-9.49, -4.28, 10.76], [-7.76, -7.46, 11.09], [-9.49, -2.1, 11.52], [-7.76, -4.92, 11.96], [-7.76, -9.95, 12.75], [-9.49, -7.18, 13.2], [-7.76, -2.51, 13.56], [-9.49, -9.31, 14.0], [-7.76, -5.86, 14.02], [-9.49, -4.3, 14.4], [-9.49, -1.31, 15.13], [-7.76, -8.74, 15.57], [-7.76, -5.76, 16.3], [-9.49, -4.19, 16.68], [-7.76, -0.75, 16.7], [-9.49, -7.54, 17.14], [-7.76, -2.87, 17.5], [-9.49, -0.11, 17.95], [-9.49, -5.13, 18.74], [-7.76, -7.9, 19.19], [-9.49, -2.51, 19.55], [-7.76, -5.77, 19.99], [-9.49, -9.22, 20.01], [-7.76, -0.73, 20.39], [-7.76, -3.72, 21.12], [-9.49, -6.34, 21.56], [-9.49, -9.33, 22.29], [-7.76, -0.83, 22.67], [-9.49, -4.28, 22.69], [-7.76, -7.54, 23.13], [-9.49, -2.15, 23.49], [-7.76, -4.92, 23.94], [-7.75, -9.92, 24.7], [-9.49, -7.16, 25.15], [-7.77, -2.5, 25.61], [-9.49, -9.31, 25.91], [-7.77, -5.87, 25.98], [-9.49, -4.29, 26.39], [-9.53, -1.16, 27.11], [-7.77, -8.75, 27.5], [-7.78, -5.87, 28.31], [-9.5, -4.27, 28.59], [-7.75, -0.77, 28.67], [-9.47, -7.69, 28.96], [-7.82, -2.92, 28.81], [-12.95, -9.89, 29.99], [-6.04, -4.76, 7.07], [-4.31, -7.88, 7.69], [-6.04, -2.56, 7.83], [-4.31, -5.68, 7.99], [-6.04, -9.07, 8.19], [-4.31, -0.7, 8.29], [-4.31, -3.58, 9.31], [-6.04, -6.24, 9.68], [-6.04, -9.35, 10.33], [-4.31, -0.83, 10.71], [-6.04, -4.28, 10.76], [-4.31, -7.46, 11.09], [-6.04, -2.1, 11.52], [-4.31, -4.92, 11.96], [-4.31, -9.95, 12.75], [-6.04, -7.18, 13.2], [-4.31, -2.51, 13.56], [-6.04, -9.31, 14.0], [-4.31, -5.86, 14.02], [-6.04, -4.3, 14.4], [-6.04, -1.31, 15.13], [-4.31, -8.74, 15.57], [-4.31, -5.76, 16.3], [-6.04, -4.19, 16.68], [-4.31, -0.75, 16.7], [-6.04, -7.54, 17.14], [-4.31, -2.87, 17.5], [-6.04, -0.11, 17.95], [-6.04, -5.13, 18.74], [-4.31, -7.9, 19.19], [-6.04, -2.51, 19.55], [-4.31, -5.77, 19.99], [-6.04, -9.22, 20.01], [-4.31, -0.73, 20.39], [-4.31, -3.72, 21.12], [-6.04, -6.34, 21.56], [-6.04, -9.33, 22.29], [-4.31, -0.83, 22.67], [-6.04, -4.28, 22.69], [-4.31, -7.54, 23.13], [-6.04, -2.15, 23.49], [-4.31, -4.92, 23.94], [-4.31, -9.9, 24.68], [-6.04, -7.14, 25.16], [-4.3, -2.51, 25.68], [-6.03, -9.28, 25.93], [-4.31, -5.85, 25.99], [-6.07, -4.31, 26.34], [-6.08, -1.17, 27.09], [-4.3, -8.69, 27.47], [-4.35, -5.82, 28.3], [-6.05, -4.16, 28.55], [-4.27, -0.73, 28.65], [-6.01, -7.5, 28.99], [-4.31, -2.9, 28.52], [-6.01, -0.33, 30.03], [-2.59, -4.76, 7.07], [-11.21, -7.88, 7.69], [-2.59, -2.56, 7.83], [-11.21, -5.68, 7.99], [-12.94, -9.07, 8.19], [-0.86, -0.7, 8.29], [-11.21, -3.58, 9.31], [-2.59, -6.24, 9.68], [-12.94, -9.35, 10.33], [-0.86, -0.83, 10.71], [-2.59, -4.28, 10.76], [-11.21, -7.46, 11.09], [-2.59, -2.1, 11.52], [-11.21, -4.92, 11.96], [-11.21, -9.95, 12.75], [-2.59, -7.18, 13.2], [-0.86, -2.51, 13.56], [-12.94, -9.31, 14.0], [-11.21, -5.86, 14.02], [-2.59, -4.3, 14.4], [-2.59, -1.31, 15.13], [-11.21, -8.74, 15.57], [-11.21, -5.76, 16.3], [-2.59, -4.19, 16.68], [-0.86, -0.75, 16.7], [-12.94, -7.54, 17.14], [-11.21, -2.87, 17.5], [-2.59, -0.11, 17.95], [-2.59, -5.13, 18.74], [-11.21, -7.9, 19.19], [-2.59, -2.51, 19.55], [-11.21, -5.77, 19.99], [-12.94, -9.22, 20.01], [-0.86, -0.73, 20.39], [-11.21, -3.72, 21.12], [-2.59, -6.34, 21.56], [-12.94, -9.33, 22.29], [-0.86, -0.83, 22.67], [-2.59, -4.28, 22.69], [-11.21, -7.54, 23.13], [-2.59, -2.15, 23.49], [-11.21, -4.92, 23.94], [-11.22, -9.91, 24.69], [-2.58, -7.15, 25.18], [-0.87, -2.51, 25.6], [-12.94, -9.31, 25.91], [-11.22, -5.86, 25.98], [-2.56, -4.32, 26.42], [-2.51, -1.17, 27.08], [-11.19, -8.77, 27.53], [-11.18, -5.88, 28.28], [-2.59, -4.2, 28.69], [-0.88, -0.75, 28.63], [-12.92, -7.58, 28.85], [-11.18, -2.92, 28.93], [-6.03, -9.71, 29.76], [-5.49, -2.05, 52.78], [-6.46, -4.36, 53.52], [-5.74, -5.45, 51.2], [-3.13, -5.44, 51.07], [-5.74, -1.71, 48.92], [-6.56, -4.23, 48.98], [-5.75, -5.46, 46.8], [-3.13, -5.46, 46.8], [-5.75, -9.23, 44.64], [-6.58, -4.2, 44.64], [-5.75, -5.46, 42.49], [-6.58, -7.97, 42.49], [-5.75, -1.69, 40.33], [-6.58, -4.2, 40.33], [-5.75, -5.46, 38.17], [-3.13, -5.46, 38.17], [-5.77, -1.71, 36.01], [-6.58, -4.23, 35.98], [-5.7, -5.47, 33.8], [-3.13, -5.54, 34.07], [-5.62, -1.64, 31.75], [-6.47, -4.22, 31.58], [-8.95, -4.57, 52.78], [-9.91, -6.88, 53.52], [-9.19, -7.97, 51.2], [-6.58, -7.96, 51.07], [-9.19, -4.23, 48.92], [-10.01, -6.74, 48.98], [-9.2, -7.98, 46.8], [-6.58, -7.97, 46.8], [-5.75, -1.69, 44.64], [-10.03, -6.71, 44.64], [-9.2, -7.98, 42.49], [-6.58, -0.43, 42.49], [-9.2, -4.21, 40.33], [-10.03, -6.71, 40.33], [-9.2, -7.98, 38.17], [-6.58, -7.97, 38.17], [-9.19, -4.19, 36.04], [-9.97, -6.72, 36.0], [-9.18, -7.92, 33.78], [-6.54, -8.03, 33.67], [-8.93, -4.41, 32.31], [-10.11, -6.6, 31.7], [-12.4, -7.08, 52.78], [-13.36, -9.39, 53.52], [-9.19, -0.42, 51.2], [-6.58, -0.42, 51.07], [-12.64, -6.74, 48.92], [-13.47, -9.25, 48.98], [-9.2, -0.44, 46.8], [-6.58, -0.43, 46.8], [-9.2, -4.21, 44.64], [-13.48, -9.23, 44.64], [-9.2, -0.44, 42.49], [-10.03, -2.94, 42.49], [-12.65, -6.72, 40.33], [-13.48, -9.23, 40.33], [-9.2, -0.44, 38.17], [-6.58, -0.43, 38.17], [-12.58, -6.82, 36.12], [-13.49, -9.27, 35.98], [-9.14, -0.37, 33.77], [-6.54, -0.38, 33.84], [-2.4, -5.91, 31.6], [-13.44, -9.06, 31.6], [-5.49, -9.59, 52.78], [-3.01, -1.85, 53.52], [-2.29, -2.94, 51.2], [-10.03, -2.93, 51.07], [-5.74, -9.26, 48.92], [-3.11, -1.71, 48.98], [-2.3, -2.95, 46.8], [-10.03, -2.94, 46.8], [-12.65, -6.72, 44.64], [-3.13, -1.69, 44.64], [-2.3, -2.95, 42.49], [-3.13, -5.46, 42.49], [-5.75, -9.23, 40.33], [-3.13, -1.69, 40.33], [-2.3, -2.95, 38.17], [-10.03, -2.94, 38.17], [-5.77, -9.16, 35.95], [-3.15, -1.62, 36.07], [-2.43, -3.02, 33.99], [-10.12, -2.83, 33.95], [-5.64, -9.85, 31.87], [-3.05, -2.22, 31.61]], "largest_force_eV_per_A": 0.022}, "notes_on_the_results": {"warnings": ["r²SCAN all but closes InAs's gap, so its edges are less sure."]}, "run_times": ["structure search with the learned potential PET-MAD and D3 (256 atoms): 495 s on 16 vCPUs (AMD EPYC).", "r²SCAN+rVV10 potentials and edges of a bulk crystal in our DFT code (28 atoms): 7 s on 16 vCPUs (AMD EPYC).", "HSE06 band edges of a bulk crystal in our DFT code (28 atoms): 85 s on 60 vCPUs (AMD EPYC).", "r²SCAN+rVV10 potentials and edges of a bulk crystal in our DFT code (2 atoms): 4 s on 16 vCPUs (AMD EPYC).", "HSE06 band edges of a bulk crystal in our DFT code (2 atoms): 6 s on 16 vCPUs (AMD EPYC).", "r²SCAN+rVV10 relaxation of a slab in our DFT code (256 atoms): 2,483 s on 60 vCPUs (Intel Xeon).", "r²SCAN+rVV10 single point of a slab in our DFT code (256 atoms): 458 s on 60 vCPUs (AMD EPYC).", "r²SCAN+rVV10 relaxation of a slab in our DFT code (168 atoms): 1,406 s on 16 vCPUs (Intel Xeon).", "r²SCAN+rVV10 single point of a slab in our DFT code (168 atoms): 290 s on 16 vCPUs (AMD EPYC).", "r²SCAN+rVV10 relaxation of a slab in our DFT code (88 atoms): 68 s on 16 vCPUs (Intel Xeon).", "r²SCAN+rVV10 single point of a slab in our DFT code (88 atoms): 45 s on 16 vCPUs (AMD EPYC)."]}